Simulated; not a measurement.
{"formula": "FrMgAlF6", "space_group": "Imma", "property": "effective masses", "method": {"name": "r²SCAN without spin–orbit coupling or phonons, as the bare bands' conductivity masses, averaged over each edge's carriers at 300 K", "program": "The DFT code and BoltzTraP2 26.3.1"}, "notes": ["A carrier's mass is the harmonic mean over directions.", "The distance to the next band is the least at one k-point, among the states within 0.1 eV of the edge.", "Spin–orbit coupling on its heavy atoms can change the masses markedly.", "Coordinates of k are in the reciprocal axes of the conventional cell.", "The remaining notes are on the crystal's structure and ground state.", "Nearly all the compounds of Fr from which the hull is built are copies of like elements' compounds, so a missing competing phase is likelier than usual.", "The gap of a halide in r²SCAN is typically 25 to 35% too narrow, by our tests."], "caution": "Some of these results are doubtful; see the notes after them.", "structure": {"cell": {"a": 7.052, "b": 7.234, "c": 10.103}, "sites": [["Fr", "4e", 0, 0.25, 0.6246], ["Mg", "4a", 0, 0, 0], ["Al", "4c", 0.25, 0.25, 0.25], ["F", "4e", 0, 0.25, 0.3028], ["F", "4e", 0, 0.25, 0.9267], ["F", "16j", 0.201, 0.0742, 0.1296]], "relaxed_in": "r²SCAN", "starting_structure": "a guess, made by putting other elements into another crystal's structure, with its cell estimated from like compounds, by learned potentials and a fit to DFT's volumes"}, "values": {"electron_mass_mₑ": 0.45, "electron_masses_by_direction_mₑ": {"along b": 0.44, "along a": 0.45, "along c": 0.45}, "electron_density_of_states_mass_mₑ": 0.44, "effective_density_of_conduction_states_at_300_K_per_cm3": 7.3e+18, "conduction_bottom_at": "Γ", "distance_to_the_next_conduction_band_eV": 2.21, "hole_mass_mₑ": 17, "hole_masses_by_direction_mₑ": {"along b": 8.9, "along c": 27, "along a": 43}, "hole_density_of_states_mass_mₑ": 22, "effective_density_of_valence_states_at_300_K_per_cm3": 2.6e+21, "valence_top_at": "near k = (0.06, 0.61, 0.03)", "distance_to_the_next_valence_band_eV": 0.0}, "ground_state": {"method": "r²SCAN", "program": "dft", "energy_above_hull_meV_per_atom": 0, "magnetic_order": "none"}, "notes_on_the_results": {"notes": ["HSE06 puts the valence top at zone-boundary point k = (0, 0.5, 0.5), so the holes' masses may differ from these."], "on_the_method": {"known_error": "We have no test on bands as narrow as its holes', whose masses depend strongly on the functional, and whose real carriers often hop as small polarons, while in our tests the electrons' masses of 12 semiconductors were 8% off HSE06's."}}, "run_times": {"this_property": ["r²SCAN single point with band energies, 3 runs (18 atoms, 48 k-points): from 17 s (bands at 1 k-point) to 37 s (bands at 29 k-points) on 4 vCPUs (Intel Xeon), summing to 89 s.", "r²SCAN single point with band energies, 4 runs (18 atoms, 48 k-points): from 11 s (bands at 110 k-points) to 18 s (bands at 320 k-points) on 16 vCPUs (AMD EPYC), summing to 61 s.", "BoltzTraP2, band interpolation and Boltzmann transport (18 atoms, 7 bands, 374 irreducible k-points): 11 s on 4 vCPUs (AMD EPYC).", "Together these used 23 vCPU-minutes."]}}